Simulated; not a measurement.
{"formula": "Fr3AlF6", "space_group": "Fm-3m", "property": "effective masses", "method": {"name": "r²SCAN without spin–orbit coupling or phonons, as the bare bands' conductivity masses, averaged over each edge's carriers at 300 K", "program": "The DFT code and BoltzTraP2 26.3.1"}, "notes": ["The distance to the next band is the least at one k-point, among the states within 0.1 eV of the edge.", "Spin–orbit coupling on its heavy atoms can change the masses markedly.", "Values are capped at 50 mₑ. A heavier mass is only rough, and the interpolation's noise can make it far too light.", "The remaining notes are on the crystal's structure and ground state.", "Nearly all the compounds of Fr from which the hull is built are copies of like elements' compounds, so a missing competing phase is likelier than usual.", "The gap of a halide in r²SCAN is typically 25 to 35% too narrow, by our tests."], "caution": "Some of these results are doubtful; see the notes after them.", "structure": {"cell": {"a": 9.436}, "sites": [["Fr", "4a", 0, 0, 0], ["Fr", "8c", 0.25, 0.25, 0.25], ["Al", "4b", 0.5, 0.5, 0.5], ["F", "24e", 0.3069, 0, 0]], "relaxed_in": "r²SCAN", "starting_structure": "a guess, made by putting other elements into another crystal's structure, with its cell estimated from like compounds, by learned potentials and a fit to DFT's volumes"}, "values": {"electron_mass_mₑ": 0.38, "electron_density_of_states_mass_mₑ": 0.37, "effective_density_of_conduction_states_at_300_K_per_cm3": 5.7e+18, "conduction_bottom_at": "Γ", "distance_to_the_next_conduction_band_eV": 1.46, "hole_mass_mₑ": "over 50", "hole_density_of_states_mass_mₑ": "over 50", "valence_top_at": "L", "distance_to_the_next_valence_band_eV": 0.0}, "ground_state": {"method": "r²SCAN", "program": "dft", "energy_above_hull_meV_per_atom": 0, "magnetic_order": "none"}, "notes_on_the_results": {"notes": ["Holes, whose edge lies at L: 59 mₑ in all directions. Their density-of-states mass, with all bands and valleys, is 59 mₑ. Two bands meet at the edge, to within 5 meV."], "on_the_method": {"known_error": "We have no test on bands as narrow as its holes', whose masses depend strongly on the functional, and whose real carriers often hop as small polarons, while in our tests the electrons' masses of 12 semiconductors were 8% off HSE06's."}}, "run_times": {"this_property": ["r²SCAN single point with band energies, 4 runs (10 atoms, 4×4×4 k-mesh): from 6 s (bands at 14 k-points) to 18 s (bands at 73 k-points) on 4 vCPUs (Intel Xeon), summing to 42 s.", "r²SCAN single point with band energies, 2 runs (10 atoms, 4×4×4 k-mesh, bands at 320 k-points): 19 to 28 s each on 16 vCPUs (Intel Xeon).", "BoltzTraP2, band interpolation and Boltzmann transport (10 atoms, 7 bands, 84 irreducible k-points): 6 s on 4 vCPUs (AMD EPYC).", "Together these used 16 vCPU-minutes."]}}